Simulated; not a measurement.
{"material": "Fm-3m ZrN(100) on P2₁ HfZrO₄(001) [ferroelectric hafnia (100)]", "family": "metals on semiconductors and insulators", "design": {"substrate": "HfZrO4 P2_1", "film": "ZrN", "fit": 1}, "method": "One abrupt interface between two stoichiometric slabs in vacuum, at 0 K, with the film strained to the substrate. Indices are on the axes of each space group's standard setting. Each crystal was relaxed beforehand in r²SCAN+rVV10 in VASP. The learned potential PET-MAD ranked its faces and endings, and with D3 chose the arrangement, and but for magnetic metals and some other magnets set the film's thinning and inner displacements and each slab's far face, which DFT holds as they are. r²SCAN+rVV10 in our DFT code (PAW, 480 eV, dipole correction) relaxed up to 6 Å on each side of the interface, and the same atoms of each slab alone, for up to three pairs of endings. The values are those of the pair with the highest work of separation less the cost of its two cuts, which is the potential's less what the bare slabs gain in DFT. Band edges are those of the unstrained bulk crystals in HSE06, plus any spin–orbit shift from r²SCAN in VASP, lined up by the atoms' potentials in each slab's middle, and followed to the interface along any field there.", "check_against_measurements": {"summary": "The barriers were compared with published measurements on 249 pairs, whatever face was measured and with a pair's two barriers related by its measured gap, and were 0.45 eV off for electrons and 0.53 for holes (root mean square), with the largest misses on wide gaps. Their differences between two substrates under one metal beat predicting none, though for electrons only narrowly without the gaps of over 5 eV, but those between two metals on one substrate didn't: they were 0.44 eV off against 0.38, though 70% of those measured at 0.2 eV or more had the right sign. The works were compared with those of 62 pairs, mostly from liquid drops on ceramics or glass and then raised by 28% (the median by which the solid metals' calculated surface energies exceed their liquids' measured surface tensions), and were 0.76 J/m² too high on average, most of all on nitrides, SiC and diamond, and their differences were worse than predicting none (1.04 against 0.54 J/m²). The dipole is unchecked. Where two metals' barriers were calculated to differ by 0.65 eV or more, the measured difference was typically a third of that, so a ranking of metals is the calculation's, and may not hold in real contacts. The 25 electron barriers that were calculated at 0.6 eV or less, with 1.5 eV or more for holes, were 0.5 eV too low on average. About a fifth of the library was added after this comparison: most of its magnets, ordered alloys and semimetals, every crystal of over 24 atoms, and those with Pr, Nd or a noble gas. Eleven electron barriers with those metals, seven of them Cr's, were then 0.77 eV off, or 0.43 without Cr on BN, which was 2.2 eV too low. Three more were stopped unfinished.", "properties": {"electron barrier": {"bar": "missed, with an error in a change of substrate of 0.63 eV, against a bar of 0.40 and 1.31 for predicting no change", "least_change_taken_as_resolved": "0.65 eV"}, "hole barrier": {"bar": "missed, with an error in a change of substrate of 0.80 eV, against a bar of 0.40 and 1.71 for predicting no change", "least_change_taken_as_resolved": "0.8 eV"}}, "failed": {"a barrier's change between two metals on one substrate": "an error of 0.44 eV, against a bar of 0.40 and 0.38 for predicting no change", "work of separation": "an error in a change of 1.04 J/m², against a bar of 0.45 and 0.54 for predicting no change"}}, "known_limit": "Against measurements of liquid metals on crystals with a gap, this method's works of separation did worse than predicting no change. They are those of ideal, clean faces, and can be many times the measured ones, above all on diamond, SiC and nitrides.", "warnings": ["Under this face, HfZrO₄'s ordered cell has planes with unlike shares of Hf and Zr, where a random alloy's are alike. So its bare levels and the values belong to this ordering and ending, and needn't be the alloy's.", "HfZrO₄ is a small ordered cell, which stands for a crystal whose mixed atoms are usually disordered. Its gap and band edges may differ from a random one's by a few tenths of an eV.", "Nothing tests how far the two crystals would react in time, or whether this interface could be grown. Other faces, endings or oxygen contents can give very different values."], "caution": "Some of these results are doubtful; see the notes after them.", "substrate": {"formula": "HfZrO4", "space_group": "P2_1", "lattice_lengths_A": [5.039, 5.06, 5.247], "face": "(001)", "cells_in_the_ending": 1, "outer_planes_before_relaxing": "O, O at 0.5 Å, Zr at 1.1 Å, Zr at 1.4 Å (the cut goes through a plane of O₂, and leaves it partly filled, with O)", "on_the_relaxed_bare_face": "each element's outermost atom lies at a depth of 0.0 Å for O, 1.0 Å for Zr and 3.5 Å for Hf", "hse06_gap_eV": 5.72, "r2scan_rvv10_gap_without_spin_orbit_coupling_eV": 4.6, "spin_orbit_coupling_included": true, "bare_ionisation_energy_eV": 8.58, "bare_electron_affinity_eV": 2.86}, "film": {"formula": "ZrN", "space_group": "Fm-3m", "lattice_lengths_A": [4.58, 4.58, 4.58], "face": "(100)", "cells_in_the_ending": 1, "outer_planes_before_relaxing": "ZrN, ZrN at 2.3 Å", "on_the_relaxed_bare_face": "each element's outermost atom lies at a depth of 0.0 Å for N and 0.2 Å for Zr", "note": "The lattice lengths are the unstrained crystal's, and the bare levels the strained film's.", "bare_work_function_eV": 2.1}, "fit": "5 cells of ZrN(100) on 2 of HfZrO₄(001), with [01-3] along [110], in 51.0 Å² and 156 atoms; the film is strained by −1.2% and −1.6% in the plane and +0.7% along its normal", "values": {"electron_barrier_eV": 1.17, "hole_barrier_eV": 4.55, "work_of_separation_J_per_m2": 2.08, "shortest_distance_across_A": 2.09, "interface_dipole_eV": -1.93}, "standard_errors": {}, "definitions": {"electron_barrier_eV": "The substrate's conduction edge less the Fermi level.", "hole_barrier_eV": "The Fermi level less the substrate's valence edge.", "work_of_separation_J_per_m2": "The energy to part the interface into two relaxed slabs, with the film still strained.", "shortest_distance_across_A": "The shortest distance between an atom of the substrate and one of the film.", "interface_dipole_eV": "How far joining raises the film's levels against the substrate's, from where a common vacuum level puts them."}, "search": ["the learned potential PET-MAD, with D3's dispersion, relaxed 32 placings of 2 pairs of endings, and has a work of separation of 2.20 J/m² for this one", "HfZrO₄ ends, before relaxing and in one cell of its face, in O, O at 0.5 Å, Zr at 1.1 Å, Zr at 1.4 Å (the cut goes through a plane of O₂, and leaves it partly filled, with O)", "ZrN ends, before relaxing and in one cell of its face, in ZrN, ZrN at 2.3 Å", "HfZrO₄'s indices are on its ordered cell's axes, and its (001) is the (100) face of its parent ferroelectric hafnia"], "other_endings": ["in the same DFT with HfZrO₄ ending in O, O at 0.5 Å, Hf at 1.0 Å, Hf at 1.4 Å (the cut goes through a plane of O₂, and leaves it partly filled, with O), which ranks 0.12 J/m² behind: electron barrier 0.89 eV, hole barrier 4.83 eV, dipole −1.80 eV and work of separation 1.97 J/m², with a bare ionisation energy of 8.73 eV for HfZrO₄ and Zr–O nearest across (its joined cell's furthest atom, of O, moved 1.98 Å; less sure, for a rearranged joined cell)"], "bonding": "shortest distance across 2.09 Å (Zr–O, the film's atom first); contacts within 1.17 times their covalent radii and 0.7 Å of both atoms' shortest: Zr–O 9.8 per nm² at 2.09–2.27 Å, N–Zr 5.9 per nm² at 2.26–2.76 Å", "structure": {"cell_A": [[5.039, 5.06, 0.0], [-5.039, 5.06, 0.0], [0.0, 0.0, 48.0]], "symbols": "O O Hf Hf O O O O Zr Zr O O O O Hf Hf O O O O Zr Zr O O O O Hf Hf O O O O Zr Zr O O O O Hf Hf O O O O Zr Zr O O O O Hf Hf O O O O Zr Zr O O O O Hf Hf O O O O Zr Zr O O O O Hf Hf O O O O Zr Zr O O O O Hf Hf O O O O Zr Zr O O Zr N Zr N Zr N Zr N Zr N Zr N Zr N Zr N Zr N Zr N Zr N Zr N Zr N Zr N Zr N Zr N Zr N Zr N Zr N Zr N Zr N Zr N Zr N Zr N Zr N Zr N Zr N Zr N Zr N Zr N", "substrate_atoms": 96, "positions_from_the_learned_potential_A": [[0.01, 6.28, 7.01], [2.49, 3.9, 7.2], [1.21, 2.5, 7.94], [3.81, 5.09, 8.12], [-2.33, 6.63, 8.81], [0.1, 3.77, 9.05], [0.1, 1.25, 9.59], [2.78, 4.21, 9.93], [-1.21, 7.57, 10.55], [1.19, 5.07, 10.84], [-2.87, 6.83, 11.43], [-0.18, 8.85, 11.86], [-0.2, 6.32, 12.17], [2.17, 4.34, 12.65], [1.16, 2.52, 13.17], [3.87, 5.05, 13.5], [-2.18, 6.87, 14.03], [0.2, 3.78, 14.55], [0.19, 1.25, 14.72], [2.89, 4.36, 15.26], [-1.18, 7.57, 15.8], [1.18, 5.04, 16.13], [-2.9, 6.89, 16.66], [-0.2, 8.84, 17.2], [-0.21, 6.31, 17.37], [2.17, 4.34, 17.89], [1.16, 2.52, 18.42], [3.87, 5.05, 18.75], [-2.18, 6.87, 19.27], [0.2, 3.78, 19.8], [0.19, 1.25, 19.97], [2.9, 4.36, 20.51], [-1.18, 7.57, 21.04], [1.18, 5.04, 21.37], [-2.9, 6.89, 21.9], [-0.16, 8.86, 22.49], [-0.2, 6.33, 22.58], [2.19, 4.31, 23.19], [1.12, 2.51, 23.66], [3.86, 5.08, 24.07], [-2.22, 6.72, 24.52], [-0.14, 3.65, 24.94], [0.35, 1.22, 25.27], [2.76, 4.25, 25.77], [-1.44, 7.55, 26.17], [1.82, 6.09, 26.62], [-3.13, 6.71, 27.21], [0.26, 7.73, 27.32], [0.01, 1.22, 7.01], [-2.55, 3.9, 7.2], [1.21, 7.56, 7.94], [-1.23, 5.09, 8.12], [2.71, 6.63, 8.81], [0.1, 8.83, 9.05], [0.1, 6.31, 9.59], [-2.26, 4.21, 9.93], [-1.21, 2.51, 10.55], [-3.85, 5.07, 10.84], [2.17, 6.83, 11.43], [-0.18, 3.79, 11.86], [-0.2, 1.26, 12.17], [-2.87, 4.34, 12.65], [1.16, 7.58, 13.17], [-1.17, 5.05, 13.5], [2.86, 6.87, 14.03], [0.2, 8.84, 14.55], [0.19, 6.31, 14.72], [-2.15, 4.36, 15.26], [-1.18, 2.51, 15.8], [-3.86, 5.04, 16.13], [2.14, 6.89, 16.66], [-0.2, 3.78, 17.2], [-0.21, 1.25, 17.37], [-2.87, 4.34, 17.89], [1.16, 7.58, 18.42], [-1.17, 5.05, 18.75], [2.86, 6.87, 19.27], [0.2, 8.84, 19.8], [0.19, 6.31, 19.97], [-2.14, 4.36, 20.51], [-1.18, 2.51, 21.04], [-3.86, 5.04, 21.37], [2.14, 6.89, 21.9], [-0.16, 3.79, 22.41], [-0.26, 1.28, 22.67], [-2.81, 4.27, 23.29], [1.15, 7.58, 23.65], [-1.07, 5.07, 23.88], [2.68, 6.72, 24.79], [0.14, 8.85, 25.09], [0.17, 6.29, 25.2], [-2.22, 3.65, 27.04], [-0.23, 2.78, 26.76], [-4.05, 4.77, 26.83], [3.94, 5.97, 27.3], [0.71, 4.58, 27.34], [-0.1, 2.66, 40.78], [-2.12, 3.68, 40.99], [0.91, 4.69, 38.58], [-0.1, 2.66, 38.61], [-0.1, 2.66, 36.29], [-3.12, 6.71, 36.29], [0.91, 4.69, 33.99], [-0.1, 2.66, 33.99], [-0.11, 2.66, 31.67], [0.91, 4.69, 31.71], [0.89, 4.68, 29.46], [-0.11, 2.68, 29.27], [1.92, 6.71, 40.78], [-0.1, 7.72, 40.99], [-2.11, 3.68, 38.58], [1.92, 6.71, 38.61], [1.92, 6.71, 36.29], [3.93, 5.7, 36.29], [-2.11, 3.68, 33.99], [1.92, 6.71, 33.99], [1.92, 6.71, 31.68], [-2.11, 3.68, 31.67], [-2.13, 3.7, 29.38], [1.92, 6.68, 29.3], [-4.13, 4.69, 40.78], [3.93, 5.7, 40.99], [-3.12, 6.71, 38.58], [-4.13, 4.69, 38.61], [-4.13, 4.69, 36.29], [-2.11, 3.68, 36.29], [-3.12, 6.71, 33.99], [-4.13, 4.69, 33.99], [-4.12, 4.69, 31.65], [-3.12, 6.72, 31.69], [-3.08, 6.76, 29.42], [-4.12, 4.72, 29.14], [2.93, 3.68, 40.78], [0.91, 4.69, 40.99], [3.94, 5.7, 38.58], [2.93, 3.67, 38.61], [2.93, 3.68, 36.29], [-0.1, 7.72, 36.29], [3.93, 5.7, 33.99], [2.93, 3.68, 33.99], [2.94, 3.67, 31.7], [3.93, 5.7, 31.7], [3.91, 5.69, 29.42], [2.95, 3.68, 29.36], [-1.11, 5.7, 40.78], [-3.12, 6.71, 40.99], [-0.1, 7.72, 38.58], [-1.11, 5.7, 38.61], [-1.1, 5.7, 36.29], [0.91, 4.69, 36.29], [-0.1, 7.72, 33.99], [-1.1, 5.7, 33.99], [-1.12, 5.7, 31.71], [-0.09, 7.72, 31.71], [-0.09, 7.7, 29.45], [-1.11, 5.71, 29.42]], "relaxed_positions_A": [[0.01, 6.28, 7.01], [2.49, 3.9, 7.2], [1.21, 2.5, 7.94], [3.81, 5.09, 8.12], [-2.33, 6.63, 8.81], [0.1, 3.77, 9.05], [0.1, 1.25, 9.59], [2.78, 4.21, 9.93], [-1.21, 7.57, 10.55], [1.19, 5.07, 10.84], [-2.87, 6.83, 11.43], [-0.18, 8.85, 11.86], [-0.2, 6.32, 12.17], [2.17, 4.34, 12.65], [1.16, 2.52, 13.17], [3.87, 5.05, 13.5], [-2.18, 6.87, 14.03], [0.2, 3.78, 14.55], [0.19, 1.25, 14.72], [2.89, 4.36, 15.26], [-1.18, 7.57, 15.8], [1.18, 5.04, 16.13], [-2.9, 6.89, 16.66], [-0.2, 8.84, 17.2], [-0.21, 6.31, 17.37], [2.17, 4.34, 17.89], [1.16, 2.52, 18.42], [3.87, 5.05, 18.75], [-2.18, 6.87, 19.27], [0.2, 3.78, 19.8], [0.19, 1.25, 19.97], [2.9, 4.36, 20.51], [-1.18, 7.57, 21.04], [1.18, 5.04, 21.37], [-2.9, 6.89, 21.9], [-0.18, 8.86, 22.43], [-0.2, 6.32, 22.56], [2.16, 4.34, 23.16], [1.09, 2.52, 23.68], [3.84, 5.11, 24.1], [-2.23, 6.74, 24.48], [-0.17, 3.67, 24.92], [0.32, 1.25, 25.23], [2.72, 4.26, 25.74], [-1.45, 7.57, 26.15], [1.82, 6.14, 26.62], [-3.12, 6.73, 27.19], [0.26, 7.69, 27.3], [0.01, 1.22, 7.01], [-2.55, 3.9, 7.2], [1.21, 7.56, 7.94], [-1.23, 5.09, 8.12], [2.71, 6.63, 8.81], [0.1, 8.83, 9.05], [0.1, 6.31, 9.59], [-2.26, 4.21, 9.93], [-1.21, 2.51, 10.55], [-3.85, 5.07, 10.84], [2.17, 6.83, 11.43], [-0.18, 3.79, 11.86], [-0.2, 1.26, 12.17], [-2.87, 4.34, 12.65], [1.16, 7.58, 13.17], [-1.17, 5.05, 13.5], [2.86, 6.87, 14.03], [0.2, 8.84, 14.55], [0.19, 6.31, 14.72], [-2.15, 4.36, 15.26], [-1.18, 2.51, 15.8], [-3.86, 5.04, 16.13], [2.14, 6.89, 16.66], [-0.2, 3.78, 17.2], [-0.21, 1.25, 17.37], [-2.87, 4.34, 17.89], [1.16, 7.58, 18.42], [-1.17, 5.05, 18.75], [2.86, 6.87, 19.27], [0.2, 8.84, 19.8], [0.19, 6.31, 19.97], [-2.14, 4.36, 20.51], [-1.18, 2.51, 21.04], [-3.86, 5.04, 21.37], [2.14, 6.89, 21.9], [-0.19, 3.8, 22.38], [-0.26, 1.27, 22.63], [-2.85, 4.29, 23.24], [1.12, 7.59, 23.67], [-1.1, 5.08, 23.88], [2.66, 6.74, 24.76], [0.09, 8.84, 25.04], [0.15, 6.29, 25.18], [-2.19, 3.52, 27.04], [-0.22, 2.77, 26.78], [-4.09, 4.75, 26.94], [3.94, 5.94, 27.26], [0.7, 4.62, 27.33], [-0.08, 2.64, 40.78], [-2.09, 3.65, 40.99], [0.93, 4.67, 38.58], [-0.08, 2.64, 38.61], [-0.07, 2.64, 36.29], [-3.1, 6.69, 36.29], [0.93, 4.67, 33.99], [-0.07, 2.64, 33.99], [-0.09, 2.64, 31.69], [0.92, 4.66, 31.68], [0.92, 4.65, 29.42], [-0.09, 2.65, 29.28], [1.94, 6.69, 40.78], [-0.08, 7.7, 40.99], [-2.09, 3.65, 38.58], [1.94, 6.69, 38.61], [1.94, 6.69, 36.29], [3.96, 5.68, 36.29], [-2.09, 3.65, 33.99], [1.94, 6.69, 33.99], [1.94, 6.68, 31.71], [-2.09, 3.65, 31.66], [-2.12, 3.69, 29.3], [1.94, 6.66, 29.32], [-4.11, 4.67, 40.78], [3.95, 5.68, 40.99], [-3.1, 6.69, 38.58], [-4.11, 4.67, 38.61], [-4.11, 4.67, 36.29], [-2.09, 3.65, 36.29], [-3.1, 6.69, 33.99], [-4.11, 4.67, 33.99], [-4.09, 4.67, 31.58], [-3.1, 6.7, 31.67], [-3.06, 6.71, 29.37], [-4.11, 4.69, 29.2], [2.95, 3.65, 40.78], [0.93, 4.67, 40.99], [3.96, 5.68, 38.58], [2.95, 3.65, 38.61], [2.95, 3.65, 36.29], [-0.07, 7.7, 36.29], [3.96, 5.68, 33.99], [2.95, 3.65, 33.99], [2.96, 3.65, 31.71], [3.96, 5.68, 31.66], [3.94, 5.65, 29.35], [2.95, 3.66, 29.39], [-1.08, 5.68, 40.78], [-3.1, 6.69, 40.99], [-0.07, 7.7, 38.58], [-1.08, 5.68, 38.61], [-1.08, 5.68, 36.29], [0.93, 4.67, 36.29], [-0.07, 7.7, 33.99], [-1.08, 5.68, 33.99], [-1.09, 5.67, 31.71], [-0.07, 7.7, 31.69], [-0.08, 7.69, 29.41], [-1.09, 5.68, 29.45]], "largest_force_eV_per_A": 0.048}, "notes_on_the_results": {"warnings": ["HfZrO₄'s bare levels, and so the dipole, are those of its partly filled plane, and may be far from a real surface's. So may the line-up, where the crystals hardly bond.", "The joined cell has rearranged, moving an atom of O in HfZrO₄ by 2.0 Å, and another search could end elsewhere."]}, "run_times": ["structure search with the learned potential PET-MAD and D3 (156 atoms): 547 s on 16 vCPUs (AMD EPYC).", "r²SCAN+rVV10 potentials and edges of a bulk crystal in our DFT code (12 atoms): 9 s on 16 vCPUs (AMD EPYC).", "HSE06 band edges of a bulk crystal in our DFT code (12 atoms): 15 s on 16 vCPUs (Intel Xeon).", "r²SCAN+rVV10 relaxation of a slab in our DFT code, 5 runs (60 to 156 atoms): 45 to 389 s each on 16 vCPUs (AMD EPYC, Intel Xeon).", "r²SCAN+rVV10 single point of a slab in our DFT code, 2 runs (156 atoms): 315 to 439 s each on 60 vCPUs (Intel Xeon).", "r²SCAN+rVV10 single point of a slab in our DFT code, 3 runs (60 to 96 atoms): 35 to 219 s each on 16 vCPUs (AMD EPYC)."]}